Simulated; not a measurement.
{"formula": "SrGeOS2", "space_group": "P2_12_12_1", "property": "effective masses", "method": {"name": "r²SCAN without spin–orbit coupling or phonons, as the bare bands' conductivity masses, averaged over each edge's carriers at 300 K", "program": "The DFT code and BoltzTraP2 26.3.1", "known_error": "In our tests against HSE06 with spin–orbit coupling, r²SCAN's mean masses were 8% off for the electrons of 12 semiconductors and 13% off for the holes of nine, which were mostly too light."}, "notes": ["A carrier's mass is the harmonic mean over directions.", "The distance to the next band is the least at one k-point, among the states within 0.1 eV of the edge.", "A density-of-states mass gives the effective density of states at 300 K, and can lie under the conductivity mass where a band isn't parabolic.", "The remaining notes are on the crystal's structure and ground state.", "The gap in r²SCAN is typically 20 to 30% too narrow, by our tests."], "values": {"electron_mass_mₑ": 0.47, "electron_masses_by_direction_mₑ": {"along b": 0.44, "along c": 0.45, "along a": 0.55}, "electron_density_of_states_mass_mₑ": 0.45, "effective_density_of_conduction_states_at_300_K_per_cm3": 7.6e+18, "conduction_bottom_at": "Γ", "distance_to_the_next_conduction_band_eV": 0.42, "hole_mass_mₑ": 2.9, "hole_masses_by_direction_mₑ": {"along a": 1.6, "along c": 4.4, "along b": 5.5}, "hole_density_of_states_mass_mₑ": 2.6, "effective_density_of_valence_states_at_300_K_per_cm3": 1.1e+20, "valence_top_at": "Γ", "distance_to_the_next_valence_band_eV": 0.0}, "structure": {"cell": {"a": 4.69, "b": 8.106, "c": 12.205}, "sites": [["Sr", "4a", 0.1114, 0.0799, 0.1434], ["Ge", "4a", 0.2392, 0.3436, 0.5687], ["O", "4a", 0.022, 0.823, 0.0372], ["S", "4a", 0.0909, 0.4158, 0.0312], ["S", "4a", 0.1086, 0.2622, 0.7299]], "relaxed_in": "r²SCAN", "starting_structure": "a guess, made by putting other elements into another crystal's structure, and relaxing or resizing it with learned potentials"}, "ground_state": {"method": "r²SCAN", "program": "dft", "energy_above_hull_meV_per_atom": 0, "magnetic_order": "none"}, "run_times": {"this_property": ["r²SCAN single point with band energies, 5 runs (20 atoms, 24 k-points): from 18 s (bands at 30 k-points) to 55 s (bands at 320 k-points) on 16 vCPUs (AMD EPYC), summing to 3.5 min.", "r²SCAN single point with band energies (20 atoms, 24 k-points, bands at 4 k-points): 19 s on 4 vCPUs (AMD EPYC).", "BoltzTraP2, band interpolation and Boltzmann transport (20 atoms, 10 bands, 313 irreducible k-points): 10 s on 4 vCPUs (AMD EPYC).", "Together these used 57 vCPU-minutes."]}}